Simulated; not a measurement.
{"series": "Paramagnetic pairs with F on a site of O in monoclinic ZrO₂, at the charge -1", "what_changes": "its partner (a small v is a vacancy)", "about": "These values are gathered from the members' own records, and the series may have further members that aren't given here. A pair of members is compared in the methods that have both. The methods disagree on it if two put it in opposite orders, each by more than any stated margin, and it's otherwise too close to tell if one is within that margin. Signs are counted likewise. A percentage is null where the mean size is within the margin. Agreement between methods doesn't show that they're right.", "quantities": [{"quantity": "the principal hyperfine coupling of ¹⁷O, for the shell and along the axis where it's largest in HSE06, in MHz", "methods_and_checks": ["These are calculated by DFT in VASP, in HSE06, a dielectric-dependent PBE0, r²SCAN and PBEsol, all at HSE06's static structure, with no spin–orbit coupling. Even in the hybrids, a small isotropic part can be off by tens of per cent or more for that reason, as each record's tests on radicals show. Each cell has one k-point. For the same spin density a coupling goes as 1/S. Against measured couplings, HSE06's median error in size was 7% for nuclei other than transition-metal guests' own, which passed our check, and 39% for those, which missed it: d³ and d⁵ ions were too small, and the d⁷ and d⁸ ions of Co, Ni and Cu too large."], "members": [{"member": "Cl_O, S = 1/2", "note": "on site 2 of O's 2 kinds (3 Zr at a mean 2.09 Å in the crystal) and site 2 of O's 2 kinds (3 Zr at a mean 2.09 Å in the crystal); a small coupling of Zr is rough; the PAW file's error in its metal's a is large; never the lowest charge", "HSE06": -12.9, "DD-PBE0": -12.7, "r²SCAN": -16.1, "PBEsol": -9.31}, {"member": "F_i, S = 1/2", "note": "on site 2 of O's 2 kinds (3 Zr at a mean 2.09 Å in the crystal); a small coupling of Zr is rough; the PAW file's error in its metal's a is large", "HSE06": -7.84, "DD-PBE0": -7.97, "r²SCAN": -10.6, "PBEsol": -7.1}, {"member": "Ga_Zr, S = 1/2", "note": "on site 2 of O's 2 kinds (3 Zr at a mean 2.09 Å in the crystal); a small coupling of Zr is rough; never the lowest charge", "HSE06": -98.2, "DD-PBE0": -96.6, "r²SCAN": -95.0, "PBEsol": -81.9}, {"member": "N_O, S = 1/2", "note": "on site 1 of O's 2 kinds (4 Zr at a mean 2.21 Å in the crystal) and site 2 of O's 2 kinds (3 Zr at a mean 2.09 Å in the crystal); a small coupling of Zr is rough; the PAW file's error in its metal's a is large", "HSE06": -12.4, "DD-PBE0": -12.3, "r²SCAN": -15.9, "PBEsol": -9.08}, {"member": "Ti_Zr, S = 1", "note": "on site 2 of O's 2 kinds (3 Zr at a mean 2.09 Å in the crystal); a small coupling of Zr is rough; the PAW file's error in its metal's a is large", "HSE06": 4.41, "DD-PBE0": 4.27, "r²SCAN": 2.17, "PBEsol": 4.89}, {"member": "Y_Zr, S = 1/2", "note": "on site 2 of O's 2 kinds (3 Zr at a mean 2.09 Å in the crystal); a small coupling of Zr is rough; the PAW file's error in its metal's a is large", "HSE06": -13.0, "DD-PBE0": -12.8, "r²SCAN": -16.6, "PBEsol": -9.62}], "agreement": {"margin": 1.0, "all methods": {"on_each_member's_sign": {"agree": 6, "disagree": 0}, "on_each_pair's_order": {"agree": 12, "disagree": 0, "too_close_to_tell": 3}}, "DD-PBE0 against HSE06": {"on_each_member's_sign": {"agree": 6, "disagree": 0}, "on_each_pair's_order": {"agree": 12, "disagree": 0, "too_close_to_tell": 3}, "mean_difference": 0.305, "mean_absolute_difference_as_percent_of_the_mean_size": 1.6, "mean_absolute_difference_in_changes_between_members_as_percent_of_their_mean_size": 1.9}, "r²SCAN against HSE06": {"on_each_member's_sign": {"agree": 6, "disagree": 0}, "on_each_pair's_order": {"agree": 12, "disagree": 0, "too_close_to_tell": 3}, "mean_difference": -2.02, "mean_absolute_difference_as_percent_of_the_mean_size": 12.4, "mean_absolute_difference_in_changes_between_members_as_percent_of_their_mean_size": 7.2}, "PBEsol against HSE06": {"on_each_member's_sign": {"agree": 6, "disagree": 0}, "on_each_pair's_order": {"agree": 12, "disagree": 0, "too_close_to_tell": 3}, "mean_difference": 4.63, "mean_absolute_difference_as_percent_of_the_mean_size": 18.7, "mean_absolute_difference_in_changes_between_members_as_percent_of_their_mean_size": 16.6}}}, {"quantity": "the principal hyperfine coupling of ⁹¹Zr, for the shell and along the axis where it's largest in HSE06, in MHz", "methods_and_checks": ["These are calculated by DFT in VASP, in HSE06, a dielectric-dependent PBE0, r²SCAN and PBEsol, all at HSE06's static structure, with no spin–orbit coupling. Even in the hybrids, a small isotropic part can be off by tens of per cent or more for that reason, as each record's tests on radicals show. Each cell has one k-point. For the same spin density a coupling goes as 1/S. Against measured couplings, HSE06's median error in size was 7% for nuclei other than transition-metal guests' own, which passed our check, and 39% for those, which missed it: d³ and d⁵ ions were too small, and the d⁷ and d⁸ ions of Co, Ni and Cu too large."], "members": [{"member": "Cl_O, S = 1/2", "note": "on site 2 of O's 2 kinds (3 Zr at a mean 2.09 Å in the crystal) and site 2 of O's 2 kinds (3 Zr at a mean 2.09 Å in the crystal); a small coupling of Zr is rough; the PAW file's error in its metal's a is large; never the lowest charge", "HSE06": 71.2, "DD-PBE0": 68.7, "r²SCAN": 53.4, "PBEsol": 41.8}, {"member": "F_i, S = 1/2", "note": "on site 2 of O's 2 kinds (3 Zr at a mean 2.09 Å in the crystal); a small coupling of Zr is rough; the PAW file's error in its metal's a is large", "HSE06": 127.0, "DD-PBE0": 133.0, "r²SCAN": 107.0, "PBEsol": 76.0}, {"member": "Ga_Zr, S = 1/2", "note": "on site 2 of O's 2 kinds (3 Zr at a mean 2.09 Å in the crystal); a small coupling of Zr is rough; never the lowest charge", "HSE06": 5.75, "DD-PBE0": 6.17, "r²SCAN": 6.15, "PBEsol": 7.16}, {"member": "N_O, S = 1/2", "note": "on site 1 of O's 2 kinds (4 Zr at a mean 2.21 Å in the crystal) and site 2 of O's 2 kinds (3 Zr at a mean 2.09 Å in the crystal); a small coupling of Zr is rough; the PAW file's error in its metal's a is large", "HSE06": 68.9, "DD-PBE0": 70.9, "r²SCAN": 56.7, "PBEsol": 43.9}, {"member": "Ti_Zr, S = 1", "note": "on site 2 of O's 2 kinds (3 Zr at a mean 2.09 Å in the crystal); a small coupling of Zr is rough; the PAW file's error in its metal's a is large", "HSE06": 2.4, "DD-PBE0": 2.83, "r²SCAN": 3.58, "PBEsol": 3.18}, {"member": "Y_Zr, S = 1/2", "note": "on site 2 of O's 2 kinds (3 Zr at a mean 2.09 Å in the crystal); a small coupling of Zr is rough; the PAW file's error in its metal's a is large", "HSE06": 65.4, "DD-PBE0": 77.0, "r²SCAN": 58.1, "PBEsol": 45.4}], "agreement": {"margin": 1.0, "all methods": {"on_each_member's_sign": {"agree": 6, "disagree": 0}, "on_each_pair's_order": {"agree": 12, "disagree": 3}}, "DD-PBE0 against HSE06": {"on_each_member's_sign": {"agree": 6, "disagree": 0}, "on_each_pair's_order": {"agree": 12, "disagree": 3}, "mean_difference": 2.99, "mean_absolute_difference_as_percent_of_the_mean_size": 6.7, "mean_absolute_difference_in_changes_between_members_as_percent_of_their_mean_size": 10.8}, "r²SCAN against HSE06": {"on_each_member's_sign": {"agree": 6, "disagree": 0}, "on_each_pair's_order": {"agree": 12, "disagree": 3}, "mean_difference": -9.29, "mean_absolute_difference_as_percent_of_the_mean_size": 17.3, "mean_absolute_difference_in_changes_between_members_as_percent_of_their_mean_size": 20.1}, "PBEsol against HSE06": {"on_each_member's_sign": {"agree": 6, "disagree": 0}, "on_each_pair's_order": {"agree": 12, "disagree": 3}, "mean_difference": -20.5, "mean_absolute_difference_as_percent_of_the_mean_size": 37.5, "mean_absolute_difference_in_changes_between_members_as_percent_of_their_mean_size": 43.5}}}]}